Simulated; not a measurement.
{"material": "Fm-3m Al(111) on P2₁/c As₂Se₃(010)", "family": "metals on semiconductors and insulators", "design": {"substrate": "As2Se3", "film": "Al", "fit": 1}, "method": "One abrupt interface between two stoichiometric slabs in vacuum, at 0 K, with the film strained to the substrate. Indices are on the axes of each space group's standard setting. Each crystal was relaxed beforehand in r²SCAN+rVV10 in VASP. The learned potential PET-MAD ranked its faces and endings, and with D3 chose the arrangement, and but for magnetic metals and some other magnets set the film's thinning and inner displacements and each slab's far face, which DFT holds as they are. r²SCAN+rVV10 in our DFT code (PAW, 480 eV, dipole correction) relaxed up to 6 Å on each side of the interface, and the same atoms of each slab alone, for up to three pairs of endings. The values are those of the pair with the highest work of separation less the cost of its two cuts, which is the potential's less what the bare slabs gain in DFT. Band edges are those of the unstrained bulk crystals in HSE06, plus any spin–orbit shift from r²SCAN in VASP, lined up by the atoms' potentials in each slab's middle, and followed to the interface along any field there.", "check_against_measurements": {"summary": "The barriers were compared with published measurements on 249 pairs, whatever face was measured and with a pair's two barriers related by its measured gap, and were 0.45 eV off for electrons and 0.53 for holes (root mean square), with the largest misses on wide gaps. Their differences between two substrates under one metal beat predicting none, though for electrons only narrowly without the gaps of over 5 eV, but those between two metals on one substrate didn't: they were 0.44 eV off against 0.38, though 70% of those measured at 0.2 eV or more had the right sign. The works were compared with those of 62 pairs, mostly from liquid drops on ceramics or glass and then raised by 28% (the median by which the solid metals' calculated surface energies exceed their liquids' measured surface tensions), and were 0.76 J/m² too high on average, most of all on nitrides, SiC and diamond, and their differences were worse than predicting none (1.04 against 0.54 J/m²). The dipole is unchecked. Where two metals' barriers were calculated to differ by 0.65 eV or more, the measured difference was typically a third of that, so a ranking of metals is the calculation's, and may not hold in real contacts. The 25 electron barriers that were calculated at 0.6 eV or less, with 1.5 eV or more for holes, were 0.5 eV too low on average. About a fifth of the library was added after this comparison: most of its magnets, ordered alloys and semimetals, every crystal of over 24 atoms, and those with Pr, Nd or a noble gas. Eleven electron barriers with those metals, seven of them Cr's, were then 0.77 eV off, or 0.43 without Cr on BN, which was 2.2 eV too low. Three more were stopped unfinished.", "properties": {"electron barrier": {"bar": "missed, with an error in a change of substrate of 0.63 eV, against a bar of 0.40 and 1.31 for predicting no change", "least_change_taken_as_resolved": "0.65 eV"}, "hole barrier": {"bar": "missed, with an error in a change of substrate of 0.80 eV, against a bar of 0.40 and 1.71 for predicting no change", "least_change_taken_as_resolved": "0.8 eV"}}, "failed": {"a barrier's change between two metals on one substrate": "an error of 0.44 eV, against a bar of 0.40 and 0.38 for predicting no change", "work of separation": "an error in a change of 1.04 J/m², against a bar of 0.45 and 0.54 for predicting no change"}}, "known_limit": "Against measurements of liquid metals on crystals with a gap, this method's works of separation did worse than predicting no change. They are those of ideal, clean faces, and can be many times the measured ones, above all on diamond, SiC and nitrides.", "warnings": ["Nothing tests how far the two crystals would react in time, or whether this interface could be grown. Other faces, endings or oxygen contents can give very different values."], "caution": "Some of these results are doubtful; see the notes after them.", "substrate": {"formula": "As2Se3", "space_group": "P2_1/c", "lattice_lengths_A": [4.306, 9.982, 12.828], "face": "(010)", "cells_in_the_ending": 1, "outer_planes_before_relaxing": "Se₂, As₂Se at 1.0 Å, As₂Se at 2.2 Å, Se₂ at 3.0 Å", "on_the_relaxed_bare_face": "each element's outermost atom lies at a depth of 0.0 Å for Se and 0.8 Å for As", "hse06_gap_eV": 1.96, "r2scan_rvv10_gap_without_spin_orbit_coupling_eV": 1.47, "spin_orbit_coupling_included": true, "bare_ionisation_energy_eV": 5.66, "bare_electron_affinity_eV": 3.69}, "film": {"formula": "Al", "space_group": "Fm-3m", "lattice_lengths_A": [3.978, 3.978, 3.978], "face": "(111)", "cells_in_the_ending": 1, "outer_planes_before_relaxing": "Al, Al at 2.3 Å", "note": "The lattice lengths are the unstrained crystal's, and the bare levels the strained film's.", "bare_work_function_eV": 4.16}, "fit": "15 cells of Al(111) on 2 of As₂Se₃(010), with [10-1] along [100], in 104.4 Å² and 190 atoms; the film is strained by +2.1% and −0.5% in the plane and −0.4% along its normal", "values": {"electron_barrier_eV": 0.9, "hole_barrier_eV": 1.07, "work_of_separation_J_per_m2": 0.48, "shortest_distance_across_A": 2.54, "interface_dipole_eV": -0.43}, "standard_errors": {}, "definitions": {"electron_barrier_eV": "The substrate's conduction edge less the Fermi level.", "hole_barrier_eV": "The Fermi level less the substrate's valence edge.", "work_of_separation_J_per_m2": "The energy to part the interface into two relaxed slabs, with the film still strained.", "shortest_distance_across_A": "The shortest distance between an atom of the substrate and one of the film.", "interface_dipole_eV": "How far joining raises the film's levels against the substrate's, from where a common vacuum level puts them."}, "search": ["the learned potential PET-MAD, with D3's dispersion, relaxed 32 placings, and has a work of separation of 0.56 J/m² for this one", "As₂Se₃ ends, before relaxing and in one cell of its face, in Se₂, As₂Se at 1.0 Å, As₂Se at 2.2 Å, Se₂ at 3.0 Å"], "other_endings": [], "bonding": "shortest distance across 2.54 Å (Al–Se, the film's atom first); contacts within 1.17 times their covalent radii and 0.7 Å of both atoms' shortest: Al–Se 6.7 per nm² at 2.54–2.82 Å, Al–As 1.0 per nm² at 2.69 Å", "structure": {"cell_A": [[-8.613, 0.0, 0.0], [-4.197, -12.122, 0.0], [0.0, 0.0, 50.4]], "symbols": "Se Se As As Se Se As As Se Se Se Se As As Se Se As As Se Se Se Se As As Se Se As As Se Se Se Se As As Se Se As As Se Se Se Se As As Se Se As As Se Se Se Se As As Se Se As As Se Se Se Se As As Se Se As As Se Se Se Se As As Se Se As As Se Se Se Se As As Se Se As As Se Se Se Se As As Se Se As As Se Se Al Al Al Al Al Al Al Al Al Al Al Al Al Al Al Al Al Al Al Al Al Al Al Al Al Al Al Al Al Al Al Al Al Al Al Al Al Al Al Al Al Al Al Al Al Al Al Al Al Al Al Al Al Al Al Al Al Al Al Al Al Al Al Al Al Al Al Al Al Al Al Al Al Al Al Al Al Al Al Al Al Al Al Al Al Al Al Al Al Al", "substrate_atoms": 100, "positions_from_the_learned_potential_A": [[-6.19, -1.75, 6.72], [-6.12, -7.16, 6.87], [-4.65, -0.07, 7.57], [-4.56, -8.83, 7.71], [-8.17, -4.48, 7.77], [-5.97, -10.55, 8.71], [-6.76, -2.78, 8.8], [-6.76, -6.1, 8.92], [-8.33, -1.12, 9.63], [-8.29, -7.8, 9.8], [-4.38, -4.2, 11.7], [-4.33, -10.94, 11.99], [-5.89, -5.93, 12.55], [-5.9, -9.26, 12.77], [-6.7, -1.47, 12.82], [-4.49, -7.53, 13.78], [-8.1, -3.2, 13.82], [-7.99, -11.99, 14.04], [-6.53, -4.88, 14.6], [-6.48, -10.26, 14.89], [-6.33, -1.86, 16.69], [-6.28, -7.25, 16.98], [-4.82, -0.13, 17.54], [-4.71, -8.92, 17.76], [-8.32, -4.59, 17.81], [-6.11, -10.65, 18.77], [-6.91, -2.86, 18.81], [-6.92, -6.2, 19.03], [-8.48, -1.18, 19.59], [-8.43, -7.92, 19.88], [-4.38, -4.2, 21.69], [-4.33, -10.94, 21.97], [-5.89, -5.93, 22.53], [-5.9, -9.26, 22.75], [-6.7, -1.47, 22.8], [-4.49, -7.53, 23.76], [-8.1, -3.2, 23.8], [-7.99, -11.99, 24.02], [-6.53, -4.88, 24.59], [-6.48, -10.26, 24.87], [-6.18, -1.84, 26.7], [-6.13, -7.18, 27.09], [-4.74, -0.23, 27.32], [-4.6, -8.97, 27.5], [-8.14, -4.67, 28.51], [-5.86, -10.71, 28.63], [-6.71, -2.98, 29.56], [-6.69, -6.41, 29.33], [-8.17, -1.07, 29.63], [-8.25, -8.29, 30.03], [-1.88, -1.75, 6.72], [-10.43, -7.16, 6.87], [-0.34, -0.07, 7.57], [-8.87, -8.83, 7.71], [-3.87, -4.48, 7.77], [-10.28, -10.55, 8.71], [-2.45, -2.78, 8.8], [-2.45, -6.1, 8.92], [-4.03, -1.12, 9.63], [-3.98, -7.8, 9.8], [-8.69, -4.2, 11.7], [-8.63, -10.94, 11.99], [-10.19, -5.93, 12.55], [-10.2, -9.26, 12.77], [-2.39, -1.47, 12.82], [-8.8, -7.53, 13.78], [-3.8, -3.2, 13.82], [-12.29, -11.99, 14.04], [-2.23, -4.88, 14.6], [-10.78, -10.26, 14.89], [-2.02, -1.86, 16.69], [-10.58, -7.25, 16.98], [-0.52, -0.13, 17.54], [-9.01, -8.92, 17.76], [-4.01, -4.59, 17.81], [-10.42, -10.65, 18.77], [-2.61, -2.86, 18.81], [-2.62, -6.2, 19.03], [-4.18, -1.18, 19.59], [-4.12, -7.92, 19.88], [-8.69, -4.2, 21.69], [-8.63, -10.94, 21.97], [-10.19, -5.93, 22.53], [-10.2, -9.26, 22.75], [-2.39, -1.47, 22.8], [-8.8, -7.53, 23.76], [-3.8, -3.2, 23.8], [-12.29, -11.99, 24.02], [-2.23, -4.88, 24.59], [-10.78, -10.26, 24.87], [-1.8, -1.99, 26.89], [-10.23, -7.21, 27.01], [-0.24, -0.23, 27.39], [-8.84, -9.04, 27.56], [-3.72, -4.62, 28.24], [-10.3, -10.71, 28.51], [-2.23, -2.93, 29.11], [-2.26, -6.3, 29.22], [-3.98, -1.4, 30.1], [-3.7, -8.19, 29.71], [-4.17, -1.46, 43.68], [-5.6, -2.26, 41.37], [-5.63, -0.63, 39.09], [-4.18, -1.43, 36.8], [-5.62, -2.24, 34.48], [-5.72, -0.56, 32.29], [-5.59, -3.88, 43.68], [-7.02, -4.68, 41.37], [-7.04, -3.05, 39.09], [-5.6, -3.86, 36.8], [-7.03, -4.64, 34.52], [-7.09, -3.06, 32.12], [-7.0, -6.31, 43.68], [-8.43, -7.11, 41.37], [-8.45, -5.48, 39.09], [-7.01, -6.28, 36.8], [-8.45, -7.08, 34.53], [-8.47, -5.46, 32.29], [-8.41, -8.73, 43.68], [-9.84, -9.53, 41.37], [-9.87, -7.9, 39.09], [-8.42, -8.71, 36.8], [-9.85, -9.49, 34.53], [-9.87, -7.88, 32.21], [-9.83, -11.15, 43.68], [-11.26, -11.96, 41.37], [-11.28, -10.32, 39.09], [-9.84, -11.13, 36.8], [-11.28, -11.92, 34.56], [-11.29, -10.3, 32.28], [-1.3, -1.46, 43.68], [-2.73, -2.26, 41.37], [-2.75, -0.63, 39.09], [-1.31, -1.43, 36.8], [-2.76, -2.22, 34.47], [-2.74, -0.57, 32.17], [-2.72, -3.88, 43.68], [-4.15, -4.68, 41.37], [-4.17, -3.05, 39.09], [-2.73, -3.86, 36.8], [-4.16, -4.66, 34.53], [-4.18, -3.09, 32.16], [-4.13, -6.31, 43.68], [-5.56, -7.11, 41.37], [-5.58, -5.48, 39.09], [-4.14, -6.28, 36.8], [-5.57, -7.07, 34.57], [-5.59, -5.45, 32.22], [-5.54, -8.73, 43.68], [-6.97, -9.53, 41.37], [-7.0, -7.9, 39.09], [-5.55, -8.71, 36.8], [-6.98, -9.52, 34.54], [-6.95, -7.9, 32.33], [-6.96, -11.15, 43.68], [-8.39, -11.96, 41.37], [-8.41, -10.32, 39.09], [-6.97, -11.13, 36.8], [-8.39, -11.95, 34.53], [-8.43, -10.34, 32.27], [-7.04, -1.46, 43.68], [-8.47, -2.26, 41.37], [-8.5, -0.63, 39.09], [-7.05, -1.43, 36.8], [-8.49, -2.22, 34.5], [-8.56, -0.59, 32.19], [-8.46, -3.88, 43.68], [-9.89, -4.68, 41.37], [-1.3, -3.05, 39.09], [-8.47, -3.86, 36.8], [-9.9, -4.65, 34.54], [-1.32, -3.09, 32.24], [-9.87, -6.31, 43.68], [-2.69, -7.11, 41.37], [-2.71, -5.48, 39.09], [-9.88, -6.28, 36.8], [-2.7, -7.08, 34.52], [-2.71, -5.49, 32.2], [-11.28, -8.73, 43.68], [-4.1, -9.53, 41.37], [-4.12, -7.9, 39.09], [-11.29, -8.71, 36.8], [-4.11, -9.49, 34.52], [-4.19, -7.87, 32.22], [-4.09, -11.15, 43.68], [-5.51, -11.96, 41.37], [-5.54, -10.32, 39.09], [-4.1, -11.13, 36.8], [-5.52, -11.92, 34.55], [-5.55, -10.33, 32.2]], "relaxed_positions_A": [[-6.19, -1.75, 6.72], [-6.12, -7.16, 6.87], [-4.65, -0.07, 7.57], [-4.56, -8.83, 7.71], [-8.17, -4.48, 7.77], [-5.97, -10.55, 8.71], [-6.76, -2.78, 8.8], [-6.76, -6.1, 8.92], [-8.33, -1.12, 9.63], [-8.29, -7.8, 9.8], [-4.38, -4.2, 11.7], [-4.33, -10.94, 11.99], [-5.89, -5.93, 12.55], [-5.9, -9.26, 12.77], [-6.7, -1.47, 12.82], [-4.49, -7.53, 13.78], [-8.1, -3.2, 13.82], [-7.99, -11.99, 14.04], [-6.53, -4.88, 14.6], [-6.48, -10.26, 14.89], [-6.33, -1.86, 16.69], [-6.28, -7.25, 16.98], [-4.82, -0.13, 17.54], [-4.71, -8.92, 17.76], [-8.32, -4.59, 17.81], [-6.11, -10.65, 18.77], [-6.91, -2.86, 18.81], [-6.92, -6.2, 19.03], [-8.48, -1.18, 19.59], [-8.43, -7.92, 19.88], [-4.38, -4.2, 21.69], [-4.33, -10.94, 21.97], [-5.89, -5.93, 22.53], [-5.9, -9.26, 22.75], [-6.7, -1.47, 22.8], [-4.49, -7.53, 23.76], [-8.1, -3.2, 23.8], [-7.99, -11.99, 24.02], [-6.53, -4.88, 24.59], [-6.48, -10.26, 24.87], [-6.14, -1.9, 26.78], [-6.15, -7.22, 27.02], [-4.75, -0.21, 27.32], [-4.62, -9.0, 27.46], [-8.08, -4.68, 28.43], [-5.92, -10.72, 28.57], [-6.72, -2.93, 29.47], [-6.61, -6.39, 29.26], [-8.29, -1.11, 29.65], [-8.25, -8.21, 30.02], [-1.88, -1.75, 6.72], [-10.43, -7.16, 6.87], [-0.34, -0.07, 7.57], [-8.87, -8.83, 7.71], [-3.87, -4.48, 7.77], [-10.28, -10.55, 8.71], [-2.45, -2.78, 8.8], [-2.45, -6.1, 8.92], [-4.03, -1.12, 9.63], [-3.98, -7.8, 9.8], [-8.69, -4.2, 11.7], [-8.63, -10.94, 11.99], [-10.19, -5.93, 12.55], [-10.2, -9.26, 12.77], [-2.39, -1.47, 12.82], [-8.8, -7.53, 13.78], [-3.8, -3.2, 13.82], [-12.29, -11.99, 14.04], [-2.23, -4.88, 14.6], [-10.78, -10.26, 14.89], [-2.02, -1.86, 16.69], [-10.58, -7.25, 16.98], [-0.52, -0.13, 17.54], [-9.01, -8.92, 17.76], [-4.01, -4.59, 17.81], [-10.42, -10.65, 18.77], [-2.61, -2.86, 18.81], [-2.62, -6.2, 19.03], [-4.18, -1.18, 19.59], [-4.12, -7.92, 19.88], [-8.69, -4.2, 21.69], [-8.63, -10.94, 21.97], [-10.19, -5.93, 22.53], [-10.2, -9.26, 22.75], [-2.39, -1.47, 22.8], [-8.8, -7.53, 23.76], [-3.8, -3.2, 23.8], [-12.29, -11.99, 24.02], [-2.23, -4.88, 24.59], [-10.78, -10.26, 24.87], [-1.85, -2.02, 26.86], [-10.24, -7.24, 26.97], [-0.31, -0.25, 27.38], [-8.84, -9.06, 27.59], [-3.78, -4.64, 28.23], [-10.32, -10.73, 28.55], [-2.26, -2.95, 29.09], [-2.3, -6.34, 29.16], [-4.0, -1.41, 30.22], [-3.75, -8.21, 29.7], [-4.16, -1.47, 43.71], [-5.59, -2.27, 41.4], [-5.61, -0.63, 39.12], [-4.17, -1.44, 36.83], [-5.61, -2.24, 34.49], [-5.73, -0.55, 32.27], [-5.57, -3.89, 43.71], [-7.0, -4.69, 41.4], [-7.02, -3.06, 39.12], [-5.58, -3.87, 36.83], [-7.01, -4.65, 34.55], [-7.04, -3.08, 32.14], [-6.99, -6.31, 43.71], [-8.42, -7.12, 41.4], [-8.44, -5.48, 39.12], [-7.0, -6.29, 36.83], [-8.43, -7.07, 34.55], [-8.45, -5.45, 32.28], [-8.4, -8.74, 43.71], [-9.83, -9.54, 41.4], [-9.85, -7.91, 39.12], [-8.41, -8.72, 36.83], [-9.86, -9.51, 34.57], [-9.88, -7.86, 32.26], [-9.81, -11.16, 43.71], [-11.24, -11.96, 41.4], [-11.27, -10.33, 39.12], [-9.82, -11.14, 36.83], [-11.28, -11.92, 34.58], [-11.3, -10.28, 32.27], [-1.29, -1.47, 43.71], [-2.72, -2.27, 41.4], [-2.74, -0.63, 39.12], [-1.3, -1.44, 36.83], [-2.76, -2.23, 34.5], [-2.71, -0.57, 32.23], [-2.7, -3.89, 43.71], [-4.13, -4.69, 41.4], [-4.15, -3.06, 39.12], [-2.71, -3.87, 36.83], [-4.14, -4.67, 34.56], [-4.15, -3.11, 32.2], [-4.12, -6.31, 43.71], [-5.54, -7.12, 41.4], [-5.57, -5.48, 39.12], [-4.12, -6.29, 36.83], [-5.56, -7.06, 34.58], [-5.58, -5.47, 32.22], [-5.53, -8.74, 43.71], [-6.96, -9.54, 41.4], [-6.98, -7.91, 39.12], [-5.54, -8.72, 36.83], [-6.99, -9.52, 34.57], [-6.95, -7.9, 32.34], [-6.94, -11.16, 43.71], [-8.37, -11.96, 41.4], [-8.39, -10.33, 39.12], [-6.95, -11.14, 36.83], [-8.4, -11.95, 34.55], [-8.43, -10.34, 32.3], [-7.03, -1.47, 43.71], [-8.46, -2.27, 41.4], [-8.48, -0.63, 39.12], [-7.04, -1.44, 36.83], [-8.48, -2.24, 34.53], [-8.53, -0.59, 32.23], [-8.44, -3.89, 43.71], [-9.87, -4.69, 41.4], [-1.28, -3.06, 39.12], [-8.45, -3.87, 36.83], [-9.9, -4.65, 34.56], [-1.28, -3.07, 32.25], [-9.86, -6.31, 43.71], [-2.67, -7.12, 41.4], [-2.7, -5.48, 39.12], [-9.87, -6.29, 36.83], [-2.7, -7.08, 34.56], [-2.69, -5.47, 32.21], [-11.27, -8.74, 43.71], [-4.09, -9.54, 41.4], [-4.11, -7.91, 39.12], [-11.28, -8.72, 36.83], [-4.12, -9.5, 34.56], [-4.16, -7.86, 32.24], [-4.07, -11.16, 43.71], [-5.5, -11.96, 41.4], [-5.52, -10.33, 39.12], [-4.08, -11.14, 36.83], [-5.52, -11.92, 34.59], [-5.55, -10.31, 32.26]], "largest_force_eV_per_A": 0.063}, "notes_on_the_results": {"warnings": ["The crystals have begun to react or mix, and the values include that. These atoms have lost at least half of their shortest bonds to their own crystal, and are bonded to the other: 1 Se of As₂Se₃ (from As to Al)."]}, "run_times": ["structure search with the learned potential PET-MAD and D3 (190 atoms): 386 s on 16 vCPUs (AMD EPYC).", "r²SCAN+rVV10 potentials and edges of a bulk crystal in our DFT code (20 atoms): 7 s on 16 vCPUs (AMD EPYC).", "HSE06 band edges of a bulk crystal in our DFT code (20 atoms): 35 s on 16 vCPUs (AMD EPYC).", "r²SCAN+rVV10 relaxation of a slab in our DFT code, 3 runs (90 to 190 atoms): 24 to 682 s each on 16 vCPUs (AMD EPYC, Intel Xeon).", "r²SCAN+rVV10 single point of a slab in our DFT code, 3 runs (90 to 190 atoms): 51 to 504 s each on 16 vCPUs (AMD EPYC, Intel Xeon)."]}